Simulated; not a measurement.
{"title": "W dissolved in TaB₂", "series": ["Guests in TaB₂, between the sites", "Guests in TaB₂, on the Ta site", "W in conducting borides, oxides and phosphides, between the sites", "W in conducting borides, oxides and phosphides, on a metal's site"], "method": "Plane-wave PAW DFT in our DFT code, in a neutral periodic cell of the ideal crystal, of fixed size, at 0 K, with no zero-point energy or spin–orbit coupling. The learned potential PET-OMat-S 1.0 proposed starting structures, and gives none of the values. r²SCAN relaxed them with quicker settings: a 2×2×2 k-mesh, a smearing of 0.2 eV, coarser grids, larger cores for a host's late metals, and plane waves that fade out around 390 eV. r²SCAN's energies are single points at those structures, on a 6×6×5 mesh (interpolated from a coarser one) with that cutoff at 390 eV and a search for lower electronic and magnetic states, and are extrapolated from a smearing of 0.1 eV to none. PBEsol, RPBE and optB86b-vdW gave single points on the coarse mesh, with spin only where r²SCAN has moments and with those structures stretched to each one's own lattice, and take r²SCAN's correction for the mesh. Tantalum has 13 valence electrons.", "definitions": "A solution energy is that of putting one guest atom in the crystal, and is positive where that costs energy. The guest comes from body-centred cubic W. A removed host atom joins its own pure element (body-centred cubic Ta; α-rhombohedral B), so energies for different sites aren't for one equilibrium. A relaxation volume is by how much the defect would swell the crystal at a fixed shape (which the bulk modulus also assumes), from the cell's pressure. The strain energy is roughly what that swelling would take off the solution energy, and hasn't been taken off.", "known_errors": "These solution energies haven't been checked against measurements. In tests, a final mesh 1.6 times as dense moved 9 solution energies by 0.03 eV on average (0.9% of their size, and 0.06 eV at most). Cells of twice the size moved 15 solution energies by 0.05 eV on average (1.4% of their size, and 0.19 eV at most). VASP in our DFT code's place moved 9 solution energies by 0.01 eV on average (0.3% of their size, and 0.03 eV at most).", "host": {"name": "TaB₂", "structure": "AlB₂ type", "space_group": "P6/mmm (191)", "r²SCAN lattice constants, Å": [3.09, 3.09, 3.304], "r²SCAN bulk modulus, GPa": 315, "supercell": "192 sites, at least 12.36 Å from their images", "formation energy, eV per atom": {"r²SCAN": -0.68, "PBEsol": -0.71, "RPBE": -0.63, "optB86b-vdW": -0.66}, "r²SCAN mean Bader charges, e": {"Ta": 1.53, "B": -0.76}}, "sites": {"on the Ta site": {"solution energy, eV": {"against pure Ta": {"r²SCAN": 1.93, "PBEsol": 1.85, "RPBE": 1.76, "optB86b-vdW": 1.82}}, "agreement": "r²SCAN, PBEsol, RPBE and optB86b-vdW put it from 1.76 to 1.93 eV, a spread of 9% of r²SCAN's value.", "in r²SCAN": {"guest's nearest atoms' distances, Å": {"B": [2.34, 2.34, 2.34, 2.34, 2.34, 2.34, 2.52, 2.52, 2.52, 2.52, 2.52, 2.52]}, "guest's Bader charge, e": 1.04, "guest's Bader volume, Å³": 12.5, "guest's moment, μB": 0.0, "relaxation volume, Å³": -0.5, "those distances in the perfect crystal, Å": {"B": [2.43, 2.43, 2.43, 2.43, 2.43, 2.43, 2.43, 2.43, 2.43, 2.43, 2.43, 2.43], "Ta": [3.09, 3.09, 3.09, 3.09, 3.09, 3.09]}, "guest's distance from the site, Å": 0.16, "largest move of a host atom, Å": 0.07, "strain energy of the fixed cell, eV": 0.0, "atoms around the guest (x y z from it, Å)": "B 0.00 1.79 1.50; B 0.00 -1.79 1.50; B -1.55 0.90 1.50; B -1.55 -0.90 1.50; B 1.55 0.90 1.50; B 1.55 -0.90 1.50; B 0.00 1.76 -1.80; B 0.00 -1.76 -1.80; B -1.52 0.88 -1.81; B -1.52 -0.88 -1.81; B 1.53 0.88 -1.81; B 1.53 -0.88 -1.81; Ta -3.09 0.00 -0.18; Ta 3.09 0.00 -0.18; Ta -1.54 2.68 -0.17; Ta -1.54 -2.68 -0.17; Ta 1.54 2.68 -0.17; Ta 1.54 -2.68 -0.17; Ta 0.00 0.00 3.10"}}, "added, as an interstitial": {"solution energy, eV": {"r²SCAN": 10.25, "PBEsol": 10.43, "RPBE": 9.68, "optB86b-vdW": 9.96}, "agreement": "r²SCAN, PBEsol, RPBE and optB86b-vdW put it from 9.68 to 10.43 eV, a spread of 7% of r²SCAN's value.", "in r²SCAN": {"form": "The guest is on a site of B, 0.05 Å from its centre. Empty or shared site: B (1.7 Å from the guest). An atom of B (2.1 Å from the guest) lies off the sites, 1.56 Å from an atom of B. An atom of B (2.1 Å from the guest) lies off the sites, 1.56 Å from an atom of B.", "guest's nearest atoms' distances, Å": {"B": [2.02, 2.02, 2.05, 2.05]}, "guest's moment, μB": 0.0, "relaxation volume, Å³": 29.2, "atoms around the guest (x y z from it, Å)": "B -1.71 1.07 0.00; B 1.71 1.07 0.00; B 0.00 -1.90 0.78; B 0.00 -1.90 -0.78; Ta 0.00 1.90 -1.83; Ta 0.00 1.90 1.83; Ta -1.63 -0.86 -1.92; Ta -1.63 -0.86 1.92; Ta 1.63 -0.86 -1.92; Ta 1.63 -0.86 1.92; B -1.43 -2.61 0.00; B 1.43 -2.61 0.00; B -3.10 0.05 0.00; B 3.10 0.05 0.00; B -1.57 2.77 0.00; B 1.57 2.77 0.00; B 0.00 0.05 -3.38; B 0.00 0.05 3.38; B -3.02 -1.72 0.00; B 3.02 -1.72 0.00", "strain energy of the fixed cell, eV": 0.48}}}, "notes_on_the_results": {"doubts": ["In r²SCAN this ideal crystal would gain by forming vacancies at any chemical potentials, so a real one probably differs from it, and nothing is given for an equilibrium."]}, "run_times": ["r²SCAN relaxation of the perfect supercell, in our DFT code (192 atoms): 106 s on 16 vCPUs (AMD EPYC).", "r²SCAN single points at the full cutoff, on the fine mesh with a search for lower electronic states, and on the coarse mesh, in our DFT code, 10 runs (192 to 193 atoms): 652 to 1,847 s each on 16 vCPUs (AMD EPYC, Intel Xeon).", "single points in PBEsol, RPBE, optB86b-vdW, in our DFT code, 3 runs (192 to 193 atoms): 184 to 2,401 s each on 8 vCPUs (AMD EPYC, AMD EPYC 9755).", "relaxations of a reference crystal or molecule in each functional, in our DFT code, 8 runs (1 to 36 atoms): 4 to 49 s each on 8 vCPUs (AMD EPYC).", "a search for single sites' forms with the learned potential PET-OMat-S 1.0, which only proposes structures (192 atoms): 49 s on 4 vCPUs (AMD EPYC).", "r²SCAN relaxations of one site, in our DFT code (192 atoms): 419 s on 8 vCPUs (AMD EPYC).", "a search for forms and paths with the learned potential PET-OMat-S 1.0, which only proposes structures (193 atoms): 5,159 s on 8 vCPUs (Intel Xeon).", "a stretch of the search for the lowest path, which is many r²SCAN relaxations and elastic bands, in our DFT code, 11 runs (193 atoms): 2,187 to 3,950 s each on 16 vCPUs (AMD EPYC, Intel Xeon).", "single points in HSE06, in our DFT code (193 atoms): 63 s on one H100."]}